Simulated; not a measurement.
{"material": "P4/mmm BaNb₄O₆(001) on Pa-3 RuTe₂(100)", "family": "metals on semiconductors and insulators", "design": {"substrate": "RuTe2", "film": "BaNb4O6", "fit": 1}, "method": "One abrupt interface between two stoichiometric slabs in vacuum, at 0 K, with the film strained to the substrate. Each crystal was relaxed beforehand in r²SCAN+rVV10 in VASP. The learned potential PET-MAD ranked its faces and endings, and with D3 chose the arrangement, and but for a ferromagnet set the film's thinning and inner displacements and each slab's far face, which DFT holds as they are. r²SCAN+rVV10 in our DFT code (PAW, 480 eV, dipole correction) relaxed up to 6 Å on each side of the interface, and the same atoms of each slab alone, for up to three pairs of endings. The values are those of the pair with the highest work of separation less what its two cuts cost in the potential. Band edges are those of the unstrained bulk crystals in HSE06, plus any spin–orbit shift from r²SCAN in VASP, lined up by the atoms' potentials in each slab's middle, and followed to the interface along any field there.", "check_against_measurements": {"summary": "The barriers were compared with published measurements on 249 pairs, whatever face was measured and with a pair's two barriers related by its measured gap, and were 0.45 eV off for electrons and 0.53 for holes (root mean square), with the largest misses on wide gaps. Their differences between two substrates under one metal beat predicting none, though for electrons only narrowly without the gaps of over 5 eV, but those between two metals on one substrate didn't: they were 0.44 eV off against 0.38, though 70% of those measured at 0.2 eV or more had the right sign. The works were compared with those of 62 pairs, mostly from liquid drops on ceramics or glass and then raised by 28% (the median by which the solid metals' calculated surface energies exceed their liquids' measured surface tensions), and were 0.76 J/m² too high on average, most of all on nitrides, SiC and diamond, and their differences were worse than predicting none (1.04 against 0.54 J/m²). The dipole is unchecked. Where two metals' barriers were calculated to differ by 0.65 eV or more, the measured difference was typically a third of that, so a ranking of metals is the calculation's, and may not hold in real contacts. The 25 electron barriers that were calculated at 0.6 eV or less, with 1.5 eV or more for holes, were 0.5 eV too low on average. About a fifth of the library was added after this comparison: most of its magnets, ordered alloys and semimetals, every crystal of over 24 atoms, and those with Pr, Nd or a noble gas. Eleven electron barriers with those metals, seven of them Cr's, were then 0.77 eV off, or 0.43 without Cr on BN, which was 2.2 eV too low. Three more were stopped unfinished.", "properties": {"electron barrier": {"bar": "missed, with an error in a change of substrate of 0.63 eV, against a bar of 0.40 and 1.31 for predicting no change", "least_change_taken_as_resolved": "0.65 eV"}, "hole barrier": {"bar": "missed, with an error in a change of substrate of 0.80 eV, against a bar of 0.40 and 1.71 for predicting no change", "least_change_taken_as_resolved": "0.8 eV"}}, "failed": {"a barrier's change between two metals on one substrate": "an error of 0.44 eV, against a bar of 0.40 and 0.38 for predicting no change", "work of separation": "an error in a change of 1.04 J/m², against a bar of 0.45 and 0.54 for predicting no change"}}, "known_limit": "Against measurements of liquid metals on crystals with a gap, this method's works of separation did worse than predicting no change. They are those of ideal, clean faces, and can be many times the measured ones, above all on diamond, SiC and nitrides. Where a line on other endings gives only their values, their warnings weren't printed. Such an ending may have a field, charge in its bands, next to no gap or rearranged atoms, as about half of those in a test of junctions did.", "warnings": ["Nothing tests whether the two crystals would react, or whether this interface could be grown. Other faces, endings or oxygen contents can give very different values."], "caution": "Some of these results are doubtful; see the notes after them.", "substrate": {"formula": "RuTe2", "space_group": "Pa-3", "lattice_lengths_A": [6.417, 6.417, 6.417], "face": "(100)", "cells_in_the_ending": 1, "outer_planes_before_relaxing": "Te₂, Ru₂ at 0.8 Å, Te₂ at 1.6 Å", "hse06_gap_eV": 0.7, "spin_orbit_coupling_included": true, "bare_ionisation_energy_eV": 5.64, "bare_electron_affinity_eV": 4.94}, "film": {"formula": "BaNb4O6", "space_group": "P4/mmm", "lattice_lengths_A": [4.181, 4.181, 8.195], "face": "(001)", "cells_in_the_ending": 1, "outer_planes_before_relaxing": "BaO, NbO₂ at 2.0 Å", "bare_work_function_eV": 0.91}, "fit": "5 cells of BaNb₄O₆(001) on 2 of RuTe₂(100), with [2-10] along [011], in 82.4 Å² and 194 atoms; the film is strained by −2.9% and −2.9% in the plane and +2.2% along its normal", "values": {"electron_barrier_eV": -0.36, "hole_barrier_eV": 1.06, "work_of_separation_J_per_m2": 0.86, "shortest_distance_across_A": 3.51, "interface_dipole_eV": -3.66}, "standard_errors": {"electron_barrier_eV": 0.36, "hole_barrier_eV": 0.36}, "definitions": {"electron_barrier_eV": "The substrate's conduction edge less the Fermi level.", "hole_barrier_eV": "The Fermi level less the substrate's valence edge.", "work_of_separation_J_per_m2": "The energy to part the interface into two relaxed slabs, with the film still strained.", "shortest_distance_across_A": "The shortest distance between an atom of the substrate and one of the film.", "interface_dipole_eV": "How far joining raises the film's levels against the substrate's, from where a common vacuum level puts them.", "standard_errors": "Rough allowances for tied endings, a field in a slab or charge in r²SCAN's bands. They aren't statistical, and leave out the method's own error."}, "search": ["the learned potential PET-MAD, with D3's dispersion, relaxed 32 placings of 2 pairs of endings, and has a work of separation of 0.94 J/m² for this one", "RuTe₂ ends, before relaxing and in one cell of its face, in Te₂, Ru₂ at 0.8 Å, Te₂ at 1.6 Å", "BaNb₄O₆ ends, before relaxing and in one cell of its face, in BaO, NbO₂ at 2.0 Å"], "other_endings": ["in the same DFT with BaNb₄O₆ ending in NbO₂, Nb₂O at 2.1 Å, which ranks 0.08 J/m² behind: electron barrier −0.32 eV, hole barrier 1.02 eV, dipole −1.78 eV and work of separation 0.78 J/m²"], "bonding": "shortest distance across 3.51 Å (Ba–Te, the film's atom first); contacts within 1.17 times their covalent radii and 0.7 Å of both atoms' shortest: Ba–Te 9.7 per nm² at 3.51–3.81 Å, Ba–Ru 1.2 per nm² at 3.90 Å", "structure": {"cell_A": [[6.417, 6.417, 0.0], [-6.417, 6.417, 0.0], [0.0, 0.0, 51.84]], "symbols": "Te Te Ru Ru Te Te Te Te Ru Ru Te Te Te Te Ru Ru Te Te Te Te Ru Ru Te Te Te Te Ru Ru Te Te Te Te Ru Ru Te Te Te Te Ru Ru Te Te Te Te Ru Ru Te Te Te Te Ru Ru Te Te Te Te Ru Ru Te Te Te Te Ru Ru Te Te Te Te Ru Ru Te Te Te Te Ru Ru Te Te Te Te Ru Ru Te Te O O Nb Nb Nb O Nb O O Ba O O O Nb Nb Nb O Nb O O Ba O O O Nb Nb Nb O Nb O O Ba O O O Nb Nb Nb O Nb O O Ba O O O Nb Nb Nb O Nb O O Ba O O O Nb Nb Nb O Nb O O Ba O O O Nb Nb Nb O Nb O O Ba O O O Nb Nb Nb O Nb O O Ba O O O Nb Nb Nb O Nb O O Ba O O O Nb Nb Nb O Nb O O Ba O", "substrate_atoms": 84, "positions_from_the_learned_potential_A": [[4.05, 5.57, 6.6], [-0.86, 8.78, 6.6], [6.34, 6.48, 7.57], [-3.14, 9.69, 7.57], [-4.03, 7.26, 8.16], [0.81, 4.05, 8.15], [4.04, 4.05, 9.84], [-0.83, 7.26, 9.84], [-0.01, 3.21, 10.63], [-3.2, 6.41, 10.63], [2.39, 2.39, 11.44], [0.81, 5.6, 11.44], [4.02, 5.6, 13.02], [-0.81, 8.81, 13.02], [0.0, 0.0, 13.84], [3.21, 3.21, 13.84], [-4.02, 7.23, 14.65], [0.81, 4.02, 14.65], [4.02, 4.02, 16.23], [-0.81, 7.23, 16.23], [0.0, 3.21, 17.05], [-3.21, 6.42, 17.05], [2.39, 2.39, 17.86], [0.81, 5.6, 17.86], [4.02, 5.6, 19.44], [-0.81, 8.81, 19.44], [0.0, 0.0, 20.25], [3.21, 3.21, 20.25], [-4.02, 7.23, 21.07], [0.81, 4.02, 21.07], [4.03, 4.04, 22.65], [-0.82, 7.25, 22.65], [0.01, 3.22, 23.47], [-3.22, 6.43, 23.47], [2.39, 2.39, 24.24], [0.83, 5.6, 24.25], [4.04, 5.57, 25.95], [-0.83, 8.78, 25.94], [-6.38, 6.39, 26.54], [-3.25, 9.59, 26.52], [-4.08, 7.31, 27.45], [0.87, 4.06, 27.45], [-2.36, 5.57, 6.6], [-0.86, 2.36, 6.6], [-0.08, 6.48, 7.57], [-3.14, 3.27, 7.57], [2.39, 7.26, 8.16], [0.81, 10.47, 8.15], [-2.38, 4.05, 9.84], [-0.83, 0.84, 9.84], [-0.01, 9.62, 10.63], [3.21, 6.41, 10.63], [2.39, 8.81, 11.44], [-5.6, 5.6, 11.44], [-2.39, 5.6, 13.02], [-0.81, 2.39, 13.02], [0.0, 6.42, 13.84], [3.21, 9.63, 13.84], [2.39, 7.23, 14.65], [0.81, 10.44, 14.65], [-2.39, 4.02, 16.23], [5.6, 7.23, 16.23], [0.0, 9.63, 17.05], [3.21, 6.42, 17.05], [2.39, 8.81, 17.86], [-5.6, 5.6, 17.86], [-2.39, 5.6, 19.44], [-0.81, 2.39, 19.44], [0.0, 6.42, 20.25], [3.21, 9.63, 20.25], [2.39, 7.23, 21.07], [0.81, 10.44, 21.07], [-2.39, 4.04, 22.64], [-0.82, 0.83, 22.65], [0.01, 9.64, 23.47], [3.2, 6.43, 23.47], [2.38, 8.8, 24.23], [-5.6, 5.6, 24.25], [-2.37, 5.58, 25.92], [-0.84, 2.35, 25.92], [0.04, 6.37, 26.54], [3.16, 9.59, 26.5], [2.32, 7.3, 27.47], [0.85, 10.51, 27.48], [0.81, 10.11, 45.24], [-1.76, 8.83, 45.24], [0.17, 8.19, 45.12], [0.81, 10.1, 43.15], [-1.76, 8.82, 43.15], [-1.11, 10.75, 43.01], [0.17, 8.19, 41.03], [0.81, 10.11, 40.98], [-1.76, 8.82, 40.98], [-1.11, 10.75, 38.94], [0.17, 8.19, 38.94], [0.81, 10.11, 36.89], [-1.76, 8.83, 36.89], [0.17, 8.18, 36.82], [0.81, 10.1, 34.76], [-1.75, 8.82, 34.76], [-1.12, 10.75, 34.73], [0.16, 8.18, 32.64], [0.81, 10.11, 32.61], [-1.76, 8.82, 32.62], [-1.13, 10.75, 30.38], [0.13, 8.15, 30.64], [-1.76, 2.41, 45.24], [2.09, 7.54, 45.24], [4.02, 6.91, 45.12], [-1.76, 2.4, 43.15], [2.1, 7.54, 43.15], [2.74, 9.47, 43.01], [4.02, 6.9, 41.03], [-1.76, 2.41, 40.98], [2.09, 7.54, 40.98], [2.74, 9.47, 38.94], [4.02, 6.9, 38.94], [-1.76, 2.41, 36.89], [2.1, 7.54, 36.89], [4.02, 6.9, 36.82], [-1.76, 2.41, 34.76], [2.09, 7.54, 34.76], [2.73, 9.47, 34.72], [4.04, 6.9, 32.61], [-1.76, 2.41, 32.61], [2.1, 7.54, 32.6], [2.71, 9.46, 30.52], [4.11, 6.88, 30.63], [-0.48, 6.26, 45.24], [-3.04, 4.98, 45.24], [-1.11, 4.34, 45.12], [-0.47, 6.25, 43.15], [-3.04, 4.97, 43.15], [-2.4, 6.9, 43.01], [-1.11, 4.34, 41.03], [-0.47, 6.26, 40.98], [-3.04, 4.97, 40.98], [-2.4, 6.9, 38.94], [-1.11, 4.33, 38.94], [-0.48, 6.26, 36.89], [-3.04, 4.98, 36.89], [-1.11, 4.33, 36.82], [-0.47, 6.26, 34.76], [-3.03, 4.97, 34.76], [-2.4, 6.9, 34.73], [-1.12, 4.33, 32.62], [-0.47, 6.25, 32.62], [-3.04, 4.98, 32.62], [-2.35, 6.89, 30.44], [-1.17, 4.34, 30.63], [3.37, 4.98, 45.24], [0.81, 3.69, 45.24], [2.74, 3.06, 45.12], [3.38, 4.97, 43.15], [0.81, 3.69, 43.15], [1.45, 5.62, 43.01], [2.74, 3.05, 41.03], [3.38, 4.98, 40.98], [0.81, 3.69, 40.98], [1.45, 5.62, 38.94], [2.74, 3.05, 38.94], [3.37, 4.98, 36.89], [0.81, 3.69, 36.89], [2.74, 3.05, 36.82], [3.38, 4.98, 34.76], [0.81, 3.69, 34.76], [1.45, 5.62, 34.73], [2.74, 3.05, 32.6], [3.37, 4.98, 32.61], [0.81, 3.68, 32.6], [1.43, 5.67, 30.47], [2.78, 3.06, 30.63], [-4.33, 7.54, 45.24], [5.94, 6.26, 45.24], [-4.96, 5.62, 45.12], [-4.32, 7.54, 43.15], [5.95, 6.26, 43.15], [0.17, 1.77, 43.01], [-4.96, 5.62, 41.03], [-4.32, 7.54, 40.98], [5.94, 6.26, 40.98], [0.17, 1.77, 38.94], [-4.96, 5.62, 38.94], [-4.33, 7.54, 36.89], [5.95, 6.26, 36.89], [-4.96, 5.62, 36.82], [-4.32, 7.54, 34.76], [5.94, 6.26, 34.77], [0.17, 1.77, 34.72], [-4.97, 5.63, 32.61], [-4.33, 7.55, 32.61], [5.95, 6.25, 32.63], [0.2, 1.8, 30.33], [-4.97, 5.62, 30.65]], "relaxed_positions_A": [[4.05, 5.57, 6.6], [-0.86, 8.78, 6.6], [6.34, 6.48, 7.57], [-3.14, 9.69, 7.57], [-4.03, 7.26, 8.16], [0.81, 4.05, 8.15], [4.04, 4.05, 9.84], [-0.83, 7.26, 9.84], [-0.01, 3.21, 10.63], [-3.2, 6.41, 10.63], [2.39, 2.39, 11.44], [0.81, 5.6, 11.44], [4.02, 5.6, 13.02], [-0.81, 8.81, 13.02], [0.0, 0.0, 13.84], [3.21, 3.21, 13.84], [-4.02, 7.23, 14.65], [0.81, 4.02, 14.65], [4.02, 4.02, 16.23], [-0.81, 7.23, 16.23], [0.0, 3.21, 17.05], [-3.21, 6.42, 17.05], [2.39, 2.39, 17.86], [0.81, 5.6, 17.86], [4.02, 5.6, 19.44], [-0.81, 8.81, 19.44], [0.0, 0.0, 20.25], [3.21, 3.21, 20.25], [-4.02, 7.23, 21.07], [0.81, 4.02, 21.07], [4.03, 4.04, 22.64], [-0.82, 7.24, 22.64], [-0.0, 3.22, 23.48], [-3.21, 6.42, 23.48], [2.4, 2.39, 24.25], [0.81, 5.6, 24.25], [4.04, 5.61, 25.92], [-0.84, 8.81, 25.9], [-6.4, 6.42, 26.55], [-3.25, 9.62, 26.53], [-4.13, 7.35, 27.44], [0.88, 4.12, 27.43], [-2.36, 5.57, 6.6], [-0.86, 2.36, 6.6], [-0.08, 6.48, 7.57], [-3.14, 3.27, 7.57], [2.39, 7.26, 8.16], [0.81, 10.47, 8.15], [-2.38, 4.05, 9.84], [-0.83, 0.84, 9.84], [-0.01, 9.62, 10.63], [3.21, 6.41, 10.63], [2.39, 8.81, 11.44], [-5.6, 5.6, 11.44], [-2.39, 5.6, 13.02], [-0.81, 2.39, 13.02], [0.0, 6.42, 13.84], [3.21, 9.63, 13.84], [2.39, 7.23, 14.65], [0.81, 10.44, 14.65], [-2.39, 4.02, 16.23], [5.6, 7.23, 16.23], [0.0, 9.63, 17.05], [3.21, 6.42, 17.05], [2.39, 8.81, 17.86], [-5.6, 5.6, 17.86], [-2.39, 5.6, 19.44], [-0.81, 2.39, 19.44], [0.0, 6.42, 20.25], [3.21, 9.63, 20.25], [2.39, 7.23, 21.07], [0.81, 10.44, 21.07], [-2.39, 4.03, 22.64], [-0.82, 0.83, 22.64], [0.0, 9.63, 23.47], [3.2, 6.43, 23.48], [2.39, 8.81, 24.26], [-5.61, 5.6, 24.26], [-2.37, 5.6, 25.9], [-0.87, 2.39, 25.9], [0.02, 6.41, 26.54], [3.17, 9.63, 26.55], [2.29, 7.35, 27.45], [0.88, 10.56, 27.46], [0.85, 10.13, 45.22], [-1.71, 8.84, 45.22], [0.22, 8.21, 45.1], [0.86, 10.12, 43.13], [-1.71, 8.84, 43.13], [-1.07, 10.77, 42.99], [0.22, 8.2, 41.01], [0.86, 10.13, 40.96], [-1.71, 8.84, 40.96], [-1.07, 10.77, 38.93], [0.22, 8.2, 38.92], [0.85, 10.13, 36.87], [-1.71, 8.84, 36.88], [0.22, 8.2, 36.8], [0.86, 10.13, 34.75], [-1.71, 8.85, 34.74], [-1.07, 10.77, 34.74], [0.22, 8.21, 32.63], [0.86, 10.13, 32.6], [-1.71, 8.84, 32.61], [-1.08, 10.78, 30.43], [0.18, 8.19, 30.64], [-1.71, 2.43, 45.22], [2.14, 7.56, 45.22], [4.07, 6.92, 45.1], [-1.71, 2.42, 43.13], [2.14, 7.56, 43.13], [2.78, 9.48, 42.99], [4.07, 6.92, 41.01], [-1.71, 2.43, 40.96], [2.14, 7.56, 40.96], [2.78, 9.49, 38.93], [4.07, 6.92, 38.92], [-1.71, 2.43, 36.87], [2.14, 7.56, 36.88], [4.07, 6.92, 36.8], [-1.71, 2.43, 34.75], [2.14, 7.56, 34.74], [2.78, 9.49, 34.74], [4.08, 6.92, 32.62], [-1.71, 2.43, 32.61], [2.15, 7.56, 32.6], [2.77, 9.48, 30.43], [4.14, 6.91, 30.63], [-0.43, 6.28, 45.22], [-2.99, 4.99, 45.22], [-1.06, 4.36, 45.1], [-0.43, 6.27, 43.13], [-2.99, 4.99, 43.13], [-2.35, 6.92, 42.99], [-1.07, 4.35, 41.01], [-0.43, 6.28, 40.96], [-2.99, 4.99, 40.96], [-2.35, 6.92, 38.93], [-1.07, 4.35, 38.92], [-0.43, 6.28, 36.87], [-2.99, 4.99, 36.88], [-1.07, 4.35, 36.8], [-0.42, 6.28, 34.74], [-2.99, 5.0, 34.75], [-2.35, 6.92, 34.74], [-1.07, 4.35, 32.62], [-0.42, 6.27, 32.61], [-2.99, 5.0, 32.61], [-2.32, 6.91, 30.46], [-1.13, 4.35, 30.63], [3.42, 5.0, 45.22], [0.86, 3.71, 45.22], [2.79, 3.07, 45.1], [3.42, 4.99, 43.13], [0.86, 3.71, 43.13], [1.5, 5.63, 42.99], [2.78, 3.07, 41.01], [3.42, 4.99, 40.96], [0.86, 3.71, 40.96], [1.5, 5.64, 38.93], [2.78, 3.07, 38.92], [3.42, 5.0, 36.87], [0.86, 3.71, 36.88], [2.78, 3.07, 36.8], [3.43, 4.99, 34.74], [0.86, 3.71, 34.74], [1.5, 5.64, 34.73], [2.79, 3.07, 32.62], [3.42, 5.0, 32.61], [0.86, 3.71, 32.6], [1.5, 5.66, 30.51], [2.83, 3.09, 30.64], [-4.28, 7.56, 45.22], [5.99, 6.28, 45.22], [-4.91, 5.64, 45.1], [-4.28, 7.55, 43.13], [5.99, 6.28, 43.13], [0.22, 1.78, 42.99], [-4.92, 5.64, 41.01], [-4.28, 7.56, 40.96], [5.99, 6.27, 40.96], [0.22, 1.79, 38.93], [-4.92, 5.64, 38.92], [-4.28, 7.56, 36.87], [5.99, 6.28, 36.88], [-4.92, 5.64, 36.8], [-4.27, 7.56, 34.75], [5.99, 6.28, 34.75], [0.22, 1.79, 34.74], [-4.92, 5.64, 32.61], [-4.27, 7.56, 32.6], [6.0, 6.27, 32.62], [0.23, 1.81, 30.39], [-4.91, 5.64, 30.65]], "largest_force_eV_per_A": 0.052}, "notes_on_the_results": {"warnings": ["The Fermi level has reached r²SCAN's own conduction band, whose carriers hold it back, so the barriers are less sure. The edges are read just behind the relaxed atoms.", "A negative barrier's size isn't reliable, since the edges were corrected after the charge had settled, and the k-mesh misses the band's extremum. It means that there is little or no barrier, and that the other is about the gap."]}, "run_times": ["structure search with the learned potential PET-MAD and D3 (194 atoms): 300 s on 16 vCPUs (AMD EPYC).", "r²SCAN+rVV10 potentials and edges of a bulk crystal in our DFT code (12 atoms): 9 s on 16 vCPUs (AMD EPYC).", "HSE06 band edges of a bulk crystal in our DFT code (12 atoms): 16 s on 16 vCPUs (Intel Xeon).", "r²SCAN+rVV10 relaxation of a slab in our DFT code, 5 runs (84 to 194 atoms): 87 to 1,643 s each on 16 vCPUs (AMD EPYC, Intel Xeon).", "r²SCAN+rVV10 single point of a slab in our DFT code (194 atoms): 472 s on 60 vCPUs (AMD EPYC).", "r²SCAN+rVV10 single point of a slab in our DFT code, 2 runs (84 to 110 atoms): 129 to 290 s each on 16 vCPUs (AMD EPYC, Intel Xeon).", "r²SCAN+rVV10 single point of a slab in our DFT code (194 atoms): 1,443 s on 60 vCPUs (AMD EPYC).", "r²SCAN+rVV10 single point of a slab in our DFT code (110 atoms): 611 s on 16 vCPUs (Intel Xeon)."]}